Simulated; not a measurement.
{"property": "nucleation of a metal on a surface: a small cluster, flat against heaped", "metal": "Mn", "atoms": 5, "substrate": "Ti(0001)", "series": ["Mn clusters on Ti(0001), by the number of atoms", "Clusters of 5 atoms on Ti(0001), by the metal", "Clusters of 5 Mn atoms, by the substrate"], "slab": "The slab was cut from the bulk crystal, and its lowest 32 atoms are held. Its cell has 64 atoms.", "method": "Plane-wave PAW DFT, with a dipole correction, a 3×3 k-mesh and 0.15 eV of Gaussian smearing, from which the energies are extrapolated to none. PBEsol (cutoff 420 eV) chose the structures. r²SCAN+rVV10 (510 eV) and RPBE (420 eV) relaxed those again wherever they give a value, with no wider search. Each of these has its own lattice constant, with r²SCAN+rVV10's c/a. In the DFT code each final energy had a search for lower electronic states with collinear spins, which doesn't try every magnetic order. There is no spin–orbit, zero-point or thermal term, and no vibrations were calculated. The free atom is in each method's lowest state, which needn't be the real atom's.", "search": "The learned potentials PET-MAD-S v1.6.0 and PET-OMat-S v1.0.0 (with D3) relaxed 200 random, grown and altered starts, and any that split or came within 4.3 Å of its periodic image was dropped. PBEsol at 420 eV on a 2×2 k-mesh shifted off Γ began to relax 14 of their low structures, and went on with 5, of which 3 had the full settings. A potential also chose some of the relaxations' steps, but every structure here ends on DFT's own forces (at most 0.06 eV/Å, or 0.08 in the other relaxed methods). In r²SCAN+rVV10 the lone adatom is a lower one, at another site or spin than the one that is printed, from a separate search for its diffusion in the same cell. The clusters had no such search, so that is left out of the agreement on the binding's sign.", "definitions": "A cluster is heaped if an atom sits on top of others, or stands over 1.2 Å above one and clearly further from the slab, so an upright one counts. Any other is called flat, and can be tilted, puckered or even three-dimensional. Either may be a saddle. One under which a bond of the slab has parted counts apart, as reacted. Reactions, alloying and defects weren't searched for. But for their difference, the energies are of the lower of flat and heaped, and a positive binding is a gain.", "known_errors": "This method missed our own marks against measurements. In r²SCAN+rVV10, dimers' binding on metals had a median error of 47% (0.09 eV; always guessing the measured median gives 34%), too strong in 6 of 14, with the right sign in 10 of 11 changes over 0.1 eV. Lone atoms' binding, nearly all on metals, had a median error of 26% (0.53 eV; always guessing the measured median gives 15%), too strong in 21 of 26, with the right sign in 48 of 62 changes over 0.1 eV. Whether the flat cluster of six is the lower gave the observed wetting in 50 of 59 pairs, and wrongly said 'wets' in 9 and 'does not wet' in 0, while guessing that metals alone are wetted gets 50. No nitride, silica or passivated face was among these. A search of twice the effort from another seed, on 25 random pairs of this sort, ended over 0.1 eV lower for 8 of 129 structures and as much higher for 1 (by at most 1.2 eV, or 11% of that one's binding against free atoms). It found 6 forms that the first hadn't, and missed 3. With a denser mesh (and a metal one layer thicker) or a wider sheet, the binding per atom of 12 clusters of four against free atoms moved by at most 0.09 eV (2%). Heaped less flat moved by at most 0.11 eV (10% of its mean size), but for one case whose new search missed the lowest heap, by 2.0 eV.", "doubts": ["Some of these results are doubtful; see the notes after them."], "energies_eV": {"heaped less flat, for the whole cluster (positive if flat is lower)": {"PBEsol": 1.43, "r²SCAN+rVV10": 1.02, "RPBE": 1.11}, "binding per atom, against lone adatoms": {"PBEsol": 0.32, "r²SCAN+rVV10": 0.11, "RPBE": 0.16}, "binding of the last atom, against a lone adatom": {"PBEsol": 0.55, "r²SCAN+rVV10": 0.04, "RPBE": 0.16}, "binding per atom, against free atoms": {"PBEsol": 4.01, "r²SCAN+rVV10": 3.19, "RPBE": 2.95}, "binding against two clusters, of 3 and 2 atoms": {"PBEsol": 0.56, "r²SCAN+rVV10": 0.02, "RPBE": 0.1}}, "agreement_on_the_sign": {"heaped less flat, for the whole cluster (positive if flat is lower)": "all 3 methods agree", "binding per atom, against lone adatoms": "all 2 methods agree"}, "changes_of_form": ["The methods' values for the heaped cluster are of unlike magnetic states, whose atoms' moments sum to 6.8 μB in PBEsol, 12.2 μB in r²SCAN+rVV10 and 10.1 μB in RPBE."], "structures_in_PBEsol": {"surface_cell_ang": [[11.6, 0.0], [5.8, 10.05]], "flat": {"shape": "planar", "raised_atoms": 0, "distances_between_neighbours_ang": [2.42, 2.42, 2.47, 2.47, 2.62, 2.64], "each_atom's_nearest_in_the_slab_ang": ["Ti 2.33, Ti 2.34, Ti 2.61", "Ti 2.47, Ti 2.51, Ti 2.78", "Ti 2.43, Ti 2.54, Ti 2.79", "Ti 2.43, Ti 2.55, Ti 2.78", "Ti 2.48, Ti 2.51, Ti 2.80"], "heights_over_the_clean_slab's_highest_atom_but_H_ang": [1.58, 1.83, 1.81, 1.82, 1.85], "largest_move_of_a_slab_atom_but_H_ang": 0.32, "atoms'_Hirshfeld_moments_muB": [0.0, -3.2, -3.1, 3.1, 3.2], "moment_of_the_cell_muB": 11.4, "work_function_eV": 4.14, "binding_within_the_cluster_lifted_off_and_frozen_eV": 6.49, "binding_of_that_frozen_cluster_to_the_slab_eV": 13.54, "distance_to_its_periodic_image_ang": 7.5, "atoms_from_its_middle_ang": ["Mn -0.06 0.03 -0.20", "Mn 2.16 1.08 0.05", "Mn -0.07 2.44 0.03", "Mn -2.17 -1.14 0.04", "Mn 0.14 -2.41 0.07"], "nearest_slab_atoms_ang": ["Ti -0.67 -1.28 -2.02", "Ti 0.77 1.23 -2.03", "Ti -0.75 3.77 -1.88", "Ti -3.63 -1.23 -1.89", "Ti 3.68 1.23 -1.89", "Ti 0.78 -3.79 -1.89", "Ti -2.02 1.17 -1.50", "Ti 2.10 -1.20 -1.54", "Ti 2.12 3.60 -1.55", "Ti -2.06 -3.64 -1.55"]}, "heaped": {"shape": "three-dimensional", "raised_atoms": 1, "distances_between_neighbours_ang": [2.24, 2.24, 2.25, 2.29, 2.79, 2.8, 2.81, 2.82], "each_atom's_nearest_in_the_slab_ang": ["Ti 2.80", "Ti 2.25, Ti 2.50", "Ti 2.24, Ti 2.52", "Ti 2.46, Ti 2.47, Ti 2.76", "Ti 2.32, Ti 2.34"], "heights_over_the_clean_slab's_highest_atom_but_H_ang": [2.88, 1.71, 1.71, 1.94, 1.85], "largest_move_of_a_slab_atom_but_H_ang": 0.27, "atoms'_Hirshfeld_moments_muB": [-2.7, 2.2, 2.3, 3.0, 2.0], "moment_of_the_cell_muB": 13.4, "work_function_eV": 4.22, "binding_within_the_cluster_lifted_off_and_frozen_eV": 7.47, "binding_of_that_frozen_cluster_to_the_slab_eV": 11.12, "distance_to_its_periodic_image_ang": 7.8, "atoms_from_its_middle_ang": ["Mn -0.01 0.03 0.86", "Mn -1.91 -0.02 -0.31", "Mn 1.90 0.00 -0.31", "Mn 0.01 -2.05 -0.08", "Mn 0.01 2.04 -0.17"], "nearest_slab_atoms_ang": ["Ti 2.96 -0.02 -2.28", "Ti -3.00 -0.02 -2.28", "Ti 1.44 2.38 -1.96", "Ti -1.48 2.37 -1.95", "Ti 1.47 -2.42 -2.02", "Ti -1.51 -2.41 -1.99", "Ti -0.02 -0.02 -1.94", "Ti -0.03 4.80 -1.87", "Ti -0.02 -4.87 -1.87"]}}, "lone_adatom": {"binding_against_the_free_atom_eV": {"PBEsol": 3.69, "r²SCAN+rVV10": 3.08, "RPBE": 2.79}, "in_PBEsol": {"each_atom's_nearest_in_the_slab_ang": ["Ti 2.21, Ti 2.21, Ti 2.24"], "heights_over_the_clean_slab's_highest_atom_but_H_ang": [1.41], "largest_move_of_a_slab_atom_but_H_ang": 0.18, "atoms'_Hirshfeld_moments_muB": [-0.1], "moment_of_the_cell_muB": 12.9, "work_function_eV": 4.37}}, "free_atom's_unpaired_electrons": {"PBEsol": 5.0, "r²SCAN+rVV10": 5.0, "RPBE": 5.0}, "clean_slab_in_PBEsol": {"work_function_eV": 4.47}, "other_runs": "Those of the lone adatom, the clean slab and the other references are in this pair's record of two atoms, and each smaller cluster's in its own.", "notes_on_the_results": {"doubts": ["Under the lone adatom, the slab's own moment changed by -4 μB in PBEsol.", "Under the flat cluster of 4, the slab's own moment changed by -12 μB in PBEsol.", "Under the heaped cluster, the slab's own moment changed by -11 μB in PBEsol.", "With 5 Mn a learned potential gave a lower structure that came too near its periodic image, such as an endless chain, so a larger cell may hold a lower and longer shape.", "With 3 and 4 Mn a reacted structure lies lower in PBEsol, so the intact ones that the energies use are only metastable.", "The program questioned the state or energy of the lone adatom in PBEsol (unconfirmed_state), the flat cluster of 4 in PBEsol (lower_energy_magnetic_state, unconfirmed_state), the heaped cluster of 4 in PBEsol (unconfirmed_state), the flat cluster in PBEsol (unconfirmed_state), the heaped cluster in PBEsol (unconfirmed_state) and the clean slab in PBEsol (unconfirmed_state).", "The clean slab is magnetic in PBEsol, r²SCAN+rVV10 and RPBE, which may be an artefact, and the energies there include whatever of that magnetism the metal quenches."]}, "run_times": ["search for a cluster's structures on the learned potential PET-MAD-S v1.6.0 (69 atoms): 428 s on 8 vCPUs (Intel Xeon).", "search for a cluster's structures on the learned potential PET-OMat-S v1.0.0 (69 atoms): 373 s on 8 vCPUs (AMD EPYC).", "PBEsol points of a first look at a cluster (first steps chosen on PET-MAD-S v1.6.0, corrected to them), in the DFT code, 9 runs (69 atoms): 680 to 2,521 s each on 8 vCPUs (AMD EPYC, AMD EPYC 9755, Intel Xeon).", "PBEsol points of a first look at a cluster (first steps chosen on PET-OMat-S v1.0.0, corrected to them), in the DFT code, 5 runs (69 atoms): 447 to 973 s each on 8 vCPUs (AMD EPYC, AMD EPYC 9755, Intel Xeon).", "PBEsol points that relax a cluster (first steps chosen on PET-MAD-S v1.6.0, corrected to them), in the DFT code, 5 runs (69 atoms): 698 to 2,423 s each on 8 vCPUs (AMD EPYC 9755).", "PBEsol points that relax a cluster, with the search for lower states (first steps chosen on PET-MAD-S v1.6.0, corrected to them), in the DFT code, 3 runs (69 atoms): 1,773 to 2,703 s each on 16 vCPUs (AMD EPYC, AMD EPYC 9755, Intel Xeon 6975P-C).", "PBEsol points that relax a cluster, with the search for lower states, in the DFT code, 2 runs (69 atoms): 2,016 to 4,229 s each on 16 vCPUs (AMD EPYC, Intel Xeon).", "r²SCAN+rVV10 points that relax a cluster, with the search for lower states (first steps chosen on PET-MAD-S v1.6.0, corrected to them), in the DFT code, 2 runs (69 atoms): 1,742 to 2,617 s each on 16 vCPUs (AMD EPYC).", "RPBE points that relax a cluster, with the search for lower states (first steps chosen on PET-MAD-S v1.6.0, corrected to them), in the DFT code, 2 runs (69 atoms): 1,281 to 1,869 s each on 16 vCPUs (AMD EPYC, Intel Xeon).", "PBEsol single points of a cluster lifted off its slab, with the search for lower states, in the DFT code, 2 runs (5 atoms): 81 to 137 s each on 8 vCPUs (AMD EPYC)."]}